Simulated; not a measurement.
{"material": "amorphous Si₆₄Al₃₁Y₅ oxynitride with 17% N", "family": "silicate, aluminate and oxynitride glasses", "design": {"Al": 31, "Mg": 0, "Sr": 0, "La": 0, "Y": 5, "Sc": 0, "Ta": 0, "Ti": 0, "nitrogen": 17}, "nominal_atomic_percent": {"Si": 23.9, "Al": 11.58, "Y": 1.87, "O": 52.0, "N": 10.65}, "method": "One small cell of this glass, which a learned potential quenched from the melt. r²SCAN in the DFT code relaxed the atoms without spin, in a cell whose volume the potential had set, and HSE06 was run on the result. A gap lies between a cell's highest filled and lowest empty levels at Γ, so tail and defect states count. The formation energy is from the elements' crystals and O₂ and N₂ molecules, with no correction. The quench is many orders of magnitude faster than any real melt's, and the glass has no hydrogen or pores, so a deposited film may be denser or lighter. This composition may crystallise, unmix or lose nitrogen when it is really melted.", "check_against_measurements": "None of these values has been checked against measurements.", "atoms_in_the_cell": {"Al": 9, "N": 8, "O": 41, "Si": 19, "Y": 1}, "shows_crystalline_order": false, "formation_energy_ev_per_atom": -2.635, "r2scan_gap_ev": 4.254, "hse06_gap_ev": 5.22, "relaxation": {"converged": true, "steps": 8, "energy_change_ev": -0.106, "largest_force_left_ev_per_angstrom": 0.03}, "structure_from_the_learned_potential": {"cubic_cell_side_angstrom": 10.052, "positions_angstrom": {"Al": [[2.504, 6.009, 9.076], [2.391, 4.393, 4.57], [9.225, 6.72, 8.875], [2.872, 1.135, 1.378], [5.646, 0.196, 6.787], [4.254, 1.991, 8.807], [5.703, 4.036, 4.948], [7.481, 1.688, 8.791], [2.537, 6.284, 1.93]], "N": [[1.415, 2.323, 1.433], [9.642, 2.35, 5.24], [4.268, 0.848, 5.696], [3.791, 6.164, 7.759], [1.523, 0.403, 5.758], [2.503, 8.498, 6.746], [9.892, 8.127, 9.947], [6.227, 5.571, 3.991]], "O": [[8.735, 6.678, 2.938], [1.07, 3.474, 7.282], [0.633, 0.722, 3.314], [3.933, 3.618, 8.29], [8.298, 5.398, 9.463], [7.447, 8.706, 1.019], [7.282, 9.785, 6.387], [3.933, 6.62, 2.837], [9.812, 9.097, 7.026], [4.523, 7.247, 5.302], [7.327, 4.643, 1.808], [5.858, 1.384, 8.188], [9.373, 0.56, 0.874], [2.006, 9.772, 0.854], [8.826, 2.309, 2.631], [2.451, 7.263, 0.329], [5.94, 4.342, 6.696], [6.965, 2.811, 4.428], [8.07, 7.52, 7.854], [4.942, 8.769, 7.412], [9.833, 4.315, 1.07], [4.651, 2.975, 3.756], [6.562, 0.555, 2.552], [1.019, 7.668, 2.292], [3.528, 0.808, 2.974], [7.539, 2.834, 0.109], [3.09, 0.896, 8.12], [0.842, 6.043, 8.225], [8.075, 9.956, 8.86], [8.801, 4.51, 3.972], [4.285, 1.85, 0.535], [2.259, 2.556, 4.516], [3.85, 4.455, 5.566], [6.095, 8.125, 3.274], [0.427, 7.969, 4.777], [8.673, 9.103, 3.239], [1.418, 5.457, 5.535], [2.323, 4.911, 0.486], [1.861, 4.788, 2.839], [9.156, 4.669, 6.713], [8.734, 2.196, 7.797]], "Si": [[0.999, 8.852, 6.023], [4.421, 4.663, 7.16], [9.733, 7.87, 3.35], [1.328, 3.974, 1.413], [9.571, 3.049, 6.805], [7.719, 5.451, 3.224], [3.975, 7.607, 6.808], [2.956, 0.195, 6.687], [5.177, 6.904, 3.85], [0.947, 1.499, 4.701], [8.294, 4.273, 0.515], [7.141, 9.133, 2.586], [1.295, 8.378, 0.731], [8.715, 9.294, 0.211], [3.795, 1.674, 4.286], [0.038, 1.475, 1.99], [0.693, 5.052, 6.891], [8.257, 9.032, 7.397], [8.522, 2.94, 4.118]], "Y": [[6.024, 2.43, 2.022]]}}, "structure_relaxed_by_dft": {"cubic_cell_side_angstrom": 10.052, "positions_angstrom": {"Al": [[2.521, 5.985, 9.063], [2.396, 4.391, 4.574], [9.192, 6.708, 8.874], [2.899, 1.113, 1.391], [5.646, 0.175, 6.79], [4.228, 1.983, 8.804], [5.698, 4.054, 4.941], [7.465, 1.708, 8.764], [2.516, 6.3, 1.944]], "N": [[1.44, 2.306, 1.463], [9.647, 2.407, 5.229], [4.244, 0.838, 5.718], [3.791, 6.154, 7.741], [1.457, 0.431, 5.848], [2.521, 8.505, 6.706], [9.885, 8.119, 9.944], [6.229, 5.58, 3.971]], "O": [[8.709, 6.713, 2.89], [1.056, 3.485, 7.287], [0.636, 0.718, 3.358], [3.907, 3.6, 8.255], [8.307, 5.343, 9.434], [7.434, 8.724, 1.005], [7.295, 9.792, 6.406], [3.918, 6.616, 2.848], [9.797, 8.944, 7.034], [4.552, 7.256, 5.306], [7.355, 4.637, 1.795], [5.841, 1.384, 8.185], [9.409, 0.513, 0.934], [2.019, 9.759, 0.844], [8.861, 2.334, 2.624], [2.436, 7.25, 0.313], [5.939, 4.317, 6.689], [6.984, 2.852, 4.375], [7.969, 7.533, 7.949], [4.958, 8.751, 7.419], [9.86, 4.302, 1.047], [4.658, 2.947, 3.769], [6.572, 0.568, 2.557], [1.019, 7.673, 2.275], [3.536, 0.779, 2.985], [7.547, 2.811, 0.119], [3.082, 0.848, 8.159], [0.842, 6.053, 8.217], [8.113, 9.991, 8.866], [8.83, 4.562, 3.962], [4.28, 1.874, 0.538], [2.263, 2.538, 4.535], [3.865, 4.476, 5.536], [6.082, 8.142, 3.264], [0.435, 7.988, 4.746], [8.662, 9.119, 3.235], [1.422, 5.459, 5.538], [2.346, 4.892, 0.49], [1.856, 4.787, 2.838], [9.157, 4.711, 6.704], [8.701, 2.238, 7.762]], "Si": [[0.995, 8.843, 6.024], [4.424, 4.653, 7.146], [9.724, 7.889, 3.334], [1.342, 3.955, 1.413], [9.561, 3.095, 6.8], [7.721, 5.47, 3.21], [3.988, 7.608, 6.805], [2.935, 0.195, 6.703], [5.176, 6.914, 3.851], [0.934, 1.508, 4.743], [8.313, 4.249, 0.51], [7.133, 9.139, 2.571], [1.293, 8.373, 0.711], [8.716, 9.296, 0.208], [3.803, 1.647, 4.292], [0.064, 1.459, 2.025], [0.696, 5.063, 6.887], [8.237, 9.009, 7.42], [8.547, 2.988, 4.094]], "Y": [[6.035, 2.445, 2.04]]}}, "run_times": ["a learned potential's quench at 7 K/ps in LAMMPS, 4 melts to a run, 4 runs (399 atoms): 4,150 to 4,277 s each on 4 vCPUs (AMD EPYC).", "a learned potential's quench of 6 small cells in LAMMPS (78 atoms): 184 s on 4 vCPUs (AMD EPYC).", "r²SCAN relaxation, 6 runs (78 to 80 atoms): 23 to 63 s each on 16 vCPUs (Intel Xeon).", "r²SCAN single point, 6 runs (78 to 80 atoms): 7 to 18 s each on 16 vCPUs (Intel Xeon).", "HSE06 single point, 6 runs (78 to 80 atoms): 19 to 29 s each on 16 vCPUs (Intel Xeon)."]}